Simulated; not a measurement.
{"series": "Wet etching by H₃O⁺ (hydrolysis), with 2 further water molecules: Ga(OH)₂(H₂O) bound to an element of group V", "what_changes": "the group that leaves", "about": "These values are gathered from the members' own records, and the series may have further members that aren't given here. A pair of members is compared in the methods that have both. The methods disagree on it if two put it in opposite orders, each by more than any stated margin, and it's otherwise too close to tell if one is within that margin. Signs are counted likewise. A percentage is null where the mean size is within the margin. Agreement between methods doesn't show that they're right.", "quantities": [{"quantity": "the free-energy barrier at 25 °C, in kJ/mol, as the largest rise from the separate reactants, their complex or an intermediate", "methods_and_checks": ["Each cluster is a free molecule, whose name gives the bond that breaks after a dash, or as atoms 1 and 2 of its SMILES, and one step's rate isn't a film's etch rate. The functionals' values are def2-TZVPD single points by PySCF 2.15.1, in SMD water unless another continuum is named, on B3LYP-D4's structures, which a learned potential proposed, and with B3LYP-D4's vibrations. Any CCSD(T) is Psi4 1.11's DLPNO, with MP2's correction to the basis limit and ωB97M-V's solvation. The separate reactants are the cluster alone, and the etchant with its waters, each at 1 mol/L but for water, which is pure. Every method's barrier is along the path whose top is the lowest found by ωB97M-V, though it may start from a minimum beside that path, and every method's highest free energy is on that same path, which needn't be the lowest by the other methods. These calculations missed their check against measurements. ωB97M-V's barriers are 13 kJ/mol (17%) off on average for molecules in water, and order 49 of 53 clearly different pairs rightly, but its differences are about as far off as the measured ones are large. Against films' etch rates it's 27 kJ/mol (30%) off for Si, Ge and their compounds, and 44 (54%) too low for metals' oxides. It orders only 24 of 35 clear pairs of films rightly, and wrongly makes nitride faster than silica in dilute HF, and Ge slower than Si in H₂O₂.", "A metal starts with at most four neighbours here, fewer than it has in many solids, and so may react far more easily than its film. Its levels include its uptake of water, which is taken to be fast, so they aren't like for like with a nonmetal's. It can take up only the case's own few waters, which it shares with any second metal, so it may still have too few.", "Water's own path also runs in such a bath, so a barrier above water's doesn't mean that this etchant slows the step."], "members": [{"member": "Ga(OH)₂(H₂O)–PH₂", "note": "Hydrolysis. Its record lists a doubt.", "ωB97M-V": 70.6, "PBE0-D3(BJ)": 58.7, "r²SCAN-D4": 54.8, "LC-ωPBE-D3(BJ)": 55.5, "CCSD(T)": 70.8, "ωB97M-V in C-PCM": 72.1}, {"member": "Ga(OH)₂(H₂O)–AsH₂", "note": "Hydrolysis.", "ωB97M-V": 72.6, "PBE0-D3(BJ)": 62.4, "r²SCAN-D4": 59.8, "LC-ωPBE-D3(BJ)": 56.4, "ωB97M-V in C-PCM": 87.1}], "agreement": {"margin": 4.0, "all methods": {"on_each_member's_sign": {"agree": 2, "disagree": 0}, "on_each_pair's_order": {"agree": 0, "disagree": 0, "too_close_to_tell": 1}}, "PBE0-D3(BJ) against ωB97M-V": {"on_each_member's_sign": {"agree": 2, "disagree": 0}, "on_each_pair's_order": {"agree": 0, "disagree": 0, "too_close_to_tell": 1}, "mean_difference": -11.0, "mean_absolute_difference_as_percent_of_the_mean_size": 15.4, "mean_absolute_difference_in_changes_between_members_as_percent_of_their_mean_size": null}, "r²SCAN-D4 against ωB97M-V": {"on_each_member's_sign": {"agree": 2, "disagree": 0}, "on_each_pair's_order": {"agree": 0, "disagree": 0, "too_close_to_tell": 1}, "mean_difference": -14.3, "mean_absolute_difference_as_percent_of_the_mean_size": 20.0, "mean_absolute_difference_in_changes_between_members_as_percent_of_their_mean_size": null}, "LC-ωPBE-D3(BJ) against ωB97M-V": {"on_each_member's_sign": {"agree": 2, "disagree": 0}, "on_each_pair's_order": {"agree": 0, "disagree": 0, "too_close_to_tell": 1}, "mean_difference": -15.6, "mean_absolute_difference_as_percent_of_the_mean_size": 21.9, "mean_absolute_difference_in_changes_between_members_as_percent_of_their_mean_size": null}, "ωB97M-V in C-PCM against ωB97M-V": {"on_each_member's_sign": {"agree": 2, "disagree": 0}, "on_each_pair's_order": {"agree": 0, "disagree": 0, "too_close_to_tell": 1}, "mean_difference": 8.0, "mean_absolute_difference_as_percent_of_the_mean_size": 11.2, "mean_absolute_difference_in_changes_between_members_as_percent_of_their_mean_size": null}}}, {"quantity": "the path's highest free energy above the separate reactants at 25 °C, in kJ/mol", "methods_and_checks": ["Each cluster is a free molecule, whose name gives the bond that breaks after a dash, or as atoms 1 and 2 of its SMILES, and one step's rate isn't a film's etch rate. The functionals' values are def2-TZVPD single points by PySCF 2.15.1, in SMD water unless another continuum is named, on B3LYP-D4's structures, which a learned potential proposed, and with B3LYP-D4's vibrations. Any CCSD(T) is Psi4 1.11's DLPNO, with MP2's correction to the basis limit and ωB97M-V's solvation. The separate reactants are the cluster alone, and the etchant with its waters, each at 1 mol/L but for water, which is pure. Every method's barrier is along the path whose top is the lowest found by ωB97M-V, though it may start from a minimum beside that path, and every method's highest free energy is on that same path, which needn't be the lowest by the other methods. These calculations missed their check against measurements. ωB97M-V's barriers are 13 kJ/mol (17%) off on average for molecules in water, and order 49 of 53 clearly different pairs rightly, but its differences are about as far off as the measured ones are large. Against films' etch rates it's 27 kJ/mol (30%) off for Si, Ge and their compounds, and 44 (54%) too low for metals' oxides. It orders only 24 of 35 clear pairs of films rightly, and wrongly makes nitride faster than silica in dilute HF, and Ge slower than Si in H₂O₂.", "A metal starts with at most four neighbours here, fewer than it has in many solids, and so may react far more easily than its film. Its levels include its uptake of water, which is taken to be fast, so they aren't like for like with a nonmetal's. It can take up only the case's own few waters, which it shares with any second metal, so it may still have too few.", "Water's own path also runs in such a bath, so a barrier above water's doesn't mean that this etchant slows the step."], "members": [{"member": "Ga(OH)₂(H₂O)–PH₂", "ωB97M-V": 43.5, "PBE0-D3(BJ)": 24.7, "r²SCAN-D4": 23.5, "LC-ωPBE-D3(BJ)": 30.3, "CCSD(T)": 47.0, "ωB97M-V in C-PCM": 32.6}, {"member": "Ga(OH)₂(H₂O)–AsH₂", "ωB97M-V": 49.9, "PBE0-D3(BJ)": 33.1, "r²SCAN-D4": 33.4, "LC-ωPBE-D3(BJ)": 36.1, "ωB97M-V in C-PCM": 52.9}], "agreement": {"margin": 4.0, "all methods": {"on_each_member's_sign": {"agree": 2, "disagree": 0}, "on_each_pair's_order": {"agree": 1, "disagree": 0}}, "PBE0-D3(BJ) against ωB97M-V": {"on_each_member's_sign": {"agree": 2, "disagree": 0}, "on_each_pair's_order": {"agree": 1, "disagree": 0}, "mean_difference": -17.8, "mean_absolute_difference_as_percent_of_the_mean_size": 38.1, "mean_absolute_difference_in_changes_between_members_as_percent_of_their_mean_size": 31.3}, "r²SCAN-D4 against ωB97M-V": {"on_each_member's_sign": {"agree": 2, "disagree": 0}, "on_each_pair's_order": {"agree": 1, "disagree": 0}, "mean_difference": -18.2, "mean_absolute_difference_as_percent_of_the_mean_size": 39.1, "mean_absolute_difference_in_changes_between_members_as_percent_of_their_mean_size": 54.7}, "LC-ωPBE-D3(BJ) against ωB97M-V": {"on_each_member's_sign": {"agree": 2, "disagree": 0}, "on_each_pair's_order": {"agree": 1, "disagree": 0}, "mean_difference": -13.5, "mean_absolute_difference_as_percent_of_the_mean_size": 28.9, "mean_absolute_difference_in_changes_between_members_as_percent_of_their_mean_size": 9.4}, "ωB97M-V in C-PCM against ωB97M-V": {"on_each_member's_sign": {"agree": 2, "disagree": 0}, "on_each_pair's_order": {"agree": 1, "disagree": 0}, "mean_difference": -3.95, "mean_absolute_difference_as_percent_of_the_mean_size": 14.9, "mean_absolute_difference_in_changes_between_members_as_percent_of_their_mean_size": 217.2}}}]}